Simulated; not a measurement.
{"formula": "ZrNi6Ge6", "space_group": "P6/mmm", "property": "orbital make-up of the electronic states", "method": {"name": "r²SCAN, with Löwdin's projections of the states", "program": "our DFT code", "known_error": "In our tests on 61 crystals, our DFT code and VASP agreed within 0.05 eV on a centre and 1 point on a share nine times in ten, but another choice of orbitals often changes a share by 10 to 60% of itself, and typically moves a centre by 0.1 eV, or by 0.3 for an early metal's d and 0.7 for a metal's p."}, "notes": ["Our DFT code projects the states on free atoms' orbitals, made orthogonal by Löwdin's method, and our own script averages over energy, so counts and shares are approximate.", "A shell's centre is the mean energy of the middle 80% of its filled states, over all its element's atoms, and its marks are the means around their 10% and 90% points. Its count includes its share of the bonds, so a formally empty shell has one too.", "Energies are from the Fermi level, and states are counted down to −12 eV, or −17 for Zr 4d, Ge 4s and Ge 4p. A shell may have gaps between its marks, so its centre is a mean and needn't be a level. Weight in a distant band can pull a mark far out, and the centre too.", "Densities of states are of both spins, and are converged to about 5%, except beside narrow peaks and in dips. Those at the Fermi level are averaged over about 0.1 eV, so beside a steep edge they take in its tail.", "The rest of the states lies in shells that aren't named, such as most elements' outer s, or in no orbital, as between the atoms. Most metals' empty p shells aren't projected on, so their neighbours' counts and shares take in part of that weight."], "structure": {"cell": {"a": 5.076, "c": 7.739}, "sites": [["Zr", "1a", 0, 0, 0], ["Ni", "6i", 0.5, 0, 0.2502], ["Ge", "2c", "1/3", "2/3", 0], ["Ge", "2d", "1/3", "2/3", 0.5], ["Ge", "2e", 0, 0, 0.3407]], "relaxed_in": "r²SCAN", "starting_structure": "a guess, made by putting other elements into another crystal's structure, and relaxing or resizing it with learned potentials"}, "values": {"filled_shells": {"Zr 4d": {"electrons_per_atom": 3.3, "centre_eV": -2.88, "lower_mark_eV": -8.0, "upper_mark_eV": -0.3}, "Ni 3d": {"electrons_per_atom": 8.9, "centre_eV": -2.32, "lower_mark_eV": -4.2, "upper_mark_eV": -0.9}, "Ge 4s": {"electrons_per_atom": 1.4, "centre_eV": -9.41, "lower_mark_eV": -12.1, "upper_mark_eV": -4.4}, "Ge 4p": {"electrons_per_atom": 2.9, "centre_eV": -4.36, "lower_mark_eV": -8.6, "upper_mark_eV": -1.4}}, "states_at_the_fermi_level_per_eV_per_atom": 0.7, "mean_states_per_eV_per_atom_in_ranges_from_the_fermi_level": {"−1.5 to 0 eV": 0.85, "−0.3 to 0 eV": 0.54, "0 to 0.3 eV": 0.64, "0 to 1.5 eV": 0.35}, "shares_at_the_fermi_level_percent": {"Ni 3d": 51, "Zr 4d": 23, "Ge 4p": 20, "Ge 4s": 2, "the rest": 3}, "states_at_the_fermi_level_per_eV_per_atom_of_its_element": {"Zr 4d": 2.12, "Ni 3d": 0.77, "Ge 4s": 0.03, "Ge 4p": 0.31}}, "ground_state": {"method": "r²SCAN", "program": "our DFT code", "energy_above_hull_meV_per_atom": 70, "magnetic_order": "none"}, "notes_on_the_results": {"notes": ["Within 1.5 eV of the Fermi level the density of states, per eV and atom and averaged over about 0.1 eV, is highest (2.02) at the lower end of that range. Within 1.5 eV of the Fermi level it is lowest (0.18) at +0.55 eV."]}, "run_times": {"this_property": ["Our DFT code, r²SCAN single point with density of states (13 atoms, 320 k-points, 2,025-point k-mesh for the density of states): 9 s on 16 vCPUs (AMD EPYC)."]}}